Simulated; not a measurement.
{"material": "I4₁/a HfGeO₄(112) on P-3m1 Hf₂N₂S(0001)", "family": "junctions of semiconductors and insulators", "design": {"substrate": "Hf2N2S", "film": "HfGeO4", "fit": 1}, "method": "One abrupt interface between two stoichiometric slabs in vacuum, at 0 K, with the film strained to the substrate. Indices are on the axes of each space group's standard setting. Each crystal was relaxed beforehand in r²SCAN+rVV10 in VASP. The learned potential PET-MAD ranked its faces and endings, and with D3 chose the arrangement, and but for magnetic metals and some other magnets set the film's thinning and inner displacements and each slab's far face, which DFT holds as they are. r²SCAN+rVV10 in our DFT code (PAW, 480 eV, dipole correction) relaxed up to 6 Å on each side of the interface, and the same atoms of each slab alone, for up to three pairs of endings. The values are those of the pair with the highest work of separation less the cost of its two cuts, which is the potential's less what the bare slabs gain in DFT. Band edges are those of the unstrained bulk crystals in HSE06, plus any spin–orbit shift from r²SCAN in VASP, lined up by the atoms' potentials in each slab's middle, and followed to the interface along any field there.", "check_against_measurements": {"summary": "The valence offsets were compared with published measurements on 103 pairs, whatever face was measured, and the conduction offsets on 40, many of them derived from measured gaps. They were 0.91 and 0.93 eV off (root mean square). Half of the valence offsets were within 0.38 eV, but 19 missed by over 1 eV, and the worst by 3.9 eV. Sorted afterwards, those with a face that is said to be made neutral by a partly filled plane, or with a warning of a field, did no better than predicting no change, and those with a gap of over 6 eV were about 1.2 eV off. The work and the dipole are unchecked. About a fifth of the library was added after this comparison: most of its magnets, ordered alloys and semimetals, every crystal of over 24 atoms, and those with Pr, Nd or a noble gas.", "properties": {"valence offset": {"bar": "missed, with a mean error in a change of 0.92 eV, against a bar of 0.35 and 1.76 for predicting no change", "least_change_taken_as_resolved": "0.95 eV"}, "conduction offset": {"bar": "missed, with a mean error in a change of 0.70 eV, against a bar of 0.35 and 1.42 for predicting no change", "least_change_taken_as_resolved": "0.95 eV"}}}, "known_limit": "Our DFT code often warns that a k-mesh, which is shifted off Γ, lacks the crystal's symmetry. For 107 bulk crystals with that warning, the HSE06 gaps were within 0.1 eV of VASP's. Its effect on the slabs is untested.", "warnings": ["Nothing tests how far the two crystals would react in time, or whether this interface could be grown. Other faces, endings or oxygen contents can give very different values."], "substrate": {"formula": "Hf2N2S", "space_group": "P-3m1", "lattice_lengths_A": [3.571, 3.571, 6.394], "face": "(0001)", "cells_in_the_ending": 1, "outer_planes_before_relaxing": "N, Hf at 0.4 Å, S at 2.3 Å", "on_the_relaxed_bare_face": "each element's outermost atom lies at a depth of 0.0 Å for N, 0.5 Å for Hf and 2.4 Å for S", "hse06_gap_eV": 1.75, "r2scan_rvv10_gap_without_spin_orbit_coupling_eV": 1.18, "spin_orbit_coupling_included": true, "bare_ionisation_energy_eV": 6.05, "bare_electron_affinity_eV": 4.3}, "film": {"formula": "HfGeO4", "space_group": "I4_1/a", "lattice_lengths_A": [4.846, 4.846, 10.453], "face": "(112)", "cells_in_the_ending": 1, "outer_planes_before_relaxing": "O, O₂ at 0.4 Å, Hf₂Ge₂O at 1.1 Å, O at 1.3 Å", "on_the_relaxed_bare_face": "each element's outermost atom lies at a depth of 0.0 Å for O, 1.0 Å for Ge and 1.0 Å for Hf", "note": "The lattice lengths are the unstrained crystal's, and the bare levels the strained film's.", "hse06_gap_eV": 6.24, "r2scan_rvv10_gap_without_spin_orbit_coupling_eV": 5.04, "spin_orbit_coupling_included": true, "bare_ionisation_energy_eV": 8.99, "bare_electron_affinity_eV": 2.75}, "fit": "1 cell of HfGeO₄(112) on 4 of Hf₂N₂S(0001), with [11-1] along [1-100], in 44.2 Å² and 164 atoms; the film is strained by +4.2% and −1.0% in the plane and −1.5% along its normal", "values": {"valence_offset_eV": -1.97, "conduction_offset_eV": 2.52, "work_of_separation_J_per_m2": 2.82, "shortest_distance_across_A": 1.91, "interface_dipole_eV": 0.97, "alignment": "straddling (type I), with the lower conduction edge in Hf₂N₂S and the higher valence edge in Hf₂N₂S"}, "standard_errors": {}, "definitions": {"valence_offset_eV": "The film's valence edge less the substrate's.", "conduction_offset_eV": "The film's conduction edge less the substrate's.", "work_of_separation_J_per_m2": "The energy to part the interface into two relaxed slabs, with the film still strained.", "shortest_distance_across_A": "The shortest distance between an atom of the substrate and one of the film.", "interface_dipole_eV": "How far joining raises the film's levels against the substrate's, from where a common vacuum level puts them."}, "search": ["the learned potential PET-MAD, with D3's dispersion, relaxed 32 placings, and has a work of separation of 2.75 J/m² for this one", "Hf₂N₂S ends, before relaxing and in one cell of its face, in N, Hf at 0.4 Å, S at 2.3 Å", "HfGeO₄ ends, before relaxing and in one cell of its face, in O, O₂ at 0.4 Å, Hf₂Ge₂O at 1.1 Å, O at 1.3 Å"], "other_endings": [], "bonding": "shortest distance across 1.91 Å (Ge–N, the film's atom first); contacts within 1.17 times their covalent radii and 0.7 Å of both atoms' shortest: Ge–N 2.3 per nm² at 1.91 Å, O–Hf 9.1 per nm² at 1.94–2.39 Å, Hf–N 4.5 per nm² at 2.31–2.39 Å", "structure": {"cell_A": [[0.0, 6.185, 0.0], [-7.142, 0.0, 0.0], [0.0, 0.0, 57.6]], "symbols": "N Hf S Hf N N Hf S Hf N N Hf S Hf N N Hf S Hf N N Hf S Hf N N Hf S Hf N N Hf S Hf N N Hf S Hf N N Hf S Hf N N Hf S Hf N N Hf S Hf N N Hf S Hf N N Hf S Hf N N Hf S Hf N N Hf S Hf N N Hf S Hf N O O O O Hf Hf Ge Ge O O O O O O O O Hf Hf Ge Ge O O O O O O O O Hf Hf Ge Ge O O O O O O O O Hf Hf Ge Ge O O O O O O O O Hf Hf Ge Ge O O O O O O O O Hf Hf Ge Ge O O O O O O O O Hf Hf Ge Ge O O O O", "substrate_atoms": 80, "positions_from_the_learned_potential_A": [[-3.57, 2.06, 6.65], [-1.79, 1.03, 7.19], [-3.57, 0.0, 9.08], [-3.57, 2.06, 10.97], [-1.79, 1.03, 11.42], [-3.57, 2.06, 13.14], [-1.79, 1.03, 13.58], [-3.57, -0.0, 15.47], [-3.57, 2.06, 17.37], [-1.79, 1.03, 17.81], [-3.57, 2.06, 19.53], [-1.79, 1.03, 19.98], [-3.57, -0.0, 21.87], [-3.57, 2.06, 23.76], [-1.79, 1.03, 24.2], [-3.57, 2.07, 25.91], [-1.79, 1.03, 26.37], [-3.61, 0.03, 28.21], [-3.54, 2.09, 30.19], [-1.86, 0.91, 30.61], [-5.36, 5.16, 6.65], [-3.57, 4.12, 7.19], [-5.35, 3.1, 9.08], [-5.36, 5.15, 10.97], [-3.57, 4.12, 11.42], [-5.36, 5.15, 13.14], [-3.57, 4.12, 13.58], [-5.36, 3.09, 15.47], [-5.36, 5.15, 17.37], [-3.57, 4.12, 17.81], [-5.36, 5.15, 19.53], [-3.57, 4.12, 19.98], [-5.36, 3.09, 21.87], [-5.36, 5.15, 23.76], [-3.57, 4.12, 24.2], [-5.36, 5.15, 25.91], [-3.58, 4.13, 26.37], [-5.36, 3.06, 28.27], [-5.33, 5.12, 30.15], [-3.52, 4.16, 30.43], [-0.0, 2.06, 6.65], [-5.36, 1.03, 7.19], [-7.14, 0.0, 9.08], [-0.0, 2.06, 10.97], [-5.36, 1.03, 11.42], [-7.14, 2.06, 13.14], [-5.36, 1.03, 13.58], [0.0, 0.0, 15.47], [-7.14, 2.06, 17.37], [-5.36, 1.03, 17.81], [-7.14, 2.06, 19.53], [-5.36, 1.03, 19.98], [0.0, 0.0, 21.87], [-7.14, 2.06, 23.76], [-5.36, 1.03, 24.2], [-7.14, 2.06, 25.9], [-5.35, 1.03, 26.37], [-7.12, 0.02, 28.25], [-0.06, 2.08, 30.13], [-5.33, 1.03, 30.89], [-1.79, 5.16, 6.65], [-0.0, 4.12, 7.19], [-1.78, 3.1, 9.08], [-1.79, 5.15, 10.97], [-0.0, 4.12, 11.42], [-1.79, 5.15, 13.14], [-0.0, 4.12, 13.58], [-1.79, 3.09, 15.47], [-1.79, 5.15, 17.37], [-0.0, 4.12, 17.81], [-1.79, 5.15, 19.53], [-0.0, 4.12, 19.98], [-1.79, 3.09, 21.87], [-1.79, 5.15, 23.76], [-0.0, 4.12, 24.2], [-1.78, 5.15, 25.92], [-7.14, 4.12, 26.37], [-1.77, 3.05, 28.23], [-1.77, 5.13, 30.08], [-7.12, 4.19, 30.57], [-1.04, 1.25, 50.95], [-5.49, 1.22, 50.58], [-3.66, 5.05, 50.35], [-6.77, 4.88, 50.23], [-1.61, 5.94, 49.84], [-6.99, 2.53, 49.9], [-5.24, 5.81, 49.95], [-3.36, 3.1, 49.38], [-1.75, 3.64, 49.83], [-5.1, 3.25, 49.02], [-3.05, 1.32, 49.07], [-0.22, 0.95, 48.62], [-4.92, 5.78, 48.14], [-2.06, 5.56, 47.78], [-0.12, 3.44, 47.73], [-3.21, 3.21, 47.41], [-5.34, 4.07, 47.01], [-3.51, 0.87, 47.06], [-1.63, 4.03, 47.03], [-7.06, 1.03, 46.89], [-5.46, 1.82, 46.74], [-1.53, 1.48, 46.26], [-6.73, 5.6, 46.23], [-3.86, 5.32, 45.88], [-1.37, 3.94, 45.3], [-5.68, 3.7, 44.94], [-3.72, 1.63, 44.91], [-6.88, 1.3, 44.38], [-1.73, 2.19, 44.17], [-7.09, 5.26, 44.18], [-5.3, 2.12, 44.21], [-3.52, 5.33, 44.14], [-1.94, 6.15, 43.97], [-5.1, 5.82, 43.45], [-3.14, 3.75, 43.41], [-0.32, 3.51, 43.05], [-4.94, 2.08, 42.48], [-2.11, 1.84, 42.12], [-0.15, 5.95, 42.08], [-3.31, 5.63, 41.56], [-5.3, 0.33, 41.35], [-3.52, 3.4, 41.36], [-1.73, 0.26, 41.39], [-7.09, 3.47, 41.31], [-5.51, 4.29, 41.15], [-1.53, 3.96, 40.62], [-6.71, 1.89, 40.58], [-3.89, 1.65, 40.22], [-1.37, 0.22, 39.65], [-5.68, 6.16, 39.3], [-3.72, 4.09, 39.26], [-6.88, 3.77, 38.73], [-1.73, 4.66, 38.52], [-7.09, 1.54, 38.53], [-5.3, 4.59, 38.57], [-3.52, 1.61, 38.49], [-1.94, 2.43, 38.32], [-5.1, 2.1, 37.8], [-3.14, 0.03, 37.76], [-0.32, 5.97, 37.4], [-4.93, 4.55, 36.83], [-2.14, 4.32, 36.49], [-0.17, 2.22, 36.42], [-3.33, 1.88, 35.89], [-5.3, 2.8, 35.69], [-3.56, 5.86, 35.7], [-1.77, 2.75, 35.8], [-7.1, 5.97, 35.67], [-5.52, 0.59, 35.51], [-1.56, 0.19, 34.94], [-6.72, 4.38, 34.98], [-3.86, 4.14, 34.52], [-1.45, 2.77, 34.08], [-5.68, 2.45, 33.65], [-3.81, 0.33, 33.49], [-6.94, 0.04, 33.07], [-1.78, 0.99, 32.92], [-7.1, 4.02, 32.95], [-5.38, 0.91, 32.79], [-3.54, 4.13, 32.75], [-1.93, 4.95, 32.43], [-5.18, 4.66, 32.23], [-3.27, 2.43, 32.24], [-0.41, 2.26, 32.03]], "relaxed_positions_A": [[-3.57, 2.06, 6.65], [-1.79, 1.03, 7.19], [-3.57, 0.0, 9.08], [-3.57, 2.06, 10.97], [-1.79, 1.03, 11.42], [-3.57, 2.06, 13.14], [-1.79, 1.03, 13.58], [-3.57, 0.0, 15.47], [-3.57, 2.06, 17.37], [-1.79, 1.03, 17.81], [-3.57, 2.06, 19.53], [-1.79, 1.03, 19.98], [-3.57, 0.0, 21.87], [-3.57, 2.06, 23.76], [-1.79, 1.03, 24.2], [-3.57, 2.07, 25.92], [-1.79, 1.04, 26.37], [-3.61, 0.03, 28.24], [-3.54, 2.09, 30.21], [-1.86, 0.91, 30.63], [-5.36, 5.16, 6.65], [-3.57, 4.12, 7.19], [-5.35, 3.1, 9.08], [-5.36, 5.15, 10.97], [-3.57, 4.12, 11.42], [-5.36, 5.15, 13.14], [-3.57, 4.12, 13.58], [-5.36, 3.09, 15.47], [-5.36, 5.15, 17.37], [-3.57, 4.12, 17.81], [-5.36, 5.15, 19.53], [-3.57, 4.12, 19.98], [-5.36, 3.09, 21.87], [-5.36, 5.15, 23.76], [-3.57, 4.12, 24.2], [-5.36, 5.15, 25.92], [-3.57, 4.13, 26.37], [-5.36, 3.06, 28.29], [-5.33, 5.12, 30.16], [-3.52, 4.16, 30.46], [-0.0, 2.06, 6.65], [-5.36, 1.03, 7.19], [-7.14, 0.0, 9.08], [-0.0, 2.06, 10.97], [-5.36, 1.03, 11.42], [-7.14, 2.06, 13.14], [-5.36, 1.03, 13.58], [0.0, 0.0, 15.47], [-7.14, 2.06, 17.37], [-5.36, 1.03, 17.81], [-7.14, 2.06, 19.53], [-5.36, 1.03, 19.98], [0.0, 0.0, 21.87], [-7.14, 2.06, 23.76], [-5.36, 1.03, 24.2], [-7.14, 2.06, 25.91], [-5.35, 1.03, 26.37], [-7.11, 0.03, 28.27], [-0.06, 2.09, 30.15], [-5.33, 1.04, 30.91], [-1.79, 5.16, 6.65], [-0.0, 4.12, 7.19], [-1.78, 3.1, 9.08], [-1.79, 5.15, 10.97], [0.0, 4.12, 11.42], [-1.79, 5.15, 13.14], [0.0, 4.12, 13.58], [-1.79, 3.09, 15.47], [-1.79, 5.15, 17.37], [0.0, 4.12, 17.81], [-1.79, 5.15, 19.53], [0.0, 4.12, 19.98], [-1.79, 3.09, 21.87], [-1.79, 5.15, 23.76], [0.0, 4.12, 24.2], [-1.78, 5.15, 25.93], [-7.14, 4.12, 26.37], [-1.77, 3.06, 28.25], [-1.77, 5.13, 30.08], [-7.12, 4.2, 30.58], [-1.04, 1.24, 50.96], [-5.49, 1.21, 50.59], [-3.65, 5.04, 50.36], [-6.77, 4.87, 50.24], [-1.61, 5.93, 49.86], [-6.98, 2.52, 49.92], [-5.24, 5.8, 49.97], [-3.36, 3.09, 49.39], [-1.74, 3.63, 49.84], [-5.09, 3.24, 49.04], [-3.05, 1.31, 49.09], [-0.21, 0.94, 48.63], [-4.92, 5.77, 48.15], [-2.05, 5.55, 47.8], [-0.12, 3.43, 47.74], [-3.21, 3.2, 47.42], [-5.34, 4.06, 47.03], [-3.51, 0.86, 47.07], [-1.63, 4.02, 47.04], [-7.05, 1.02, 46.91], [-5.46, 1.81, 46.76], [-1.53, 1.47, 46.27], [-6.73, 5.59, 46.25], [-3.86, 5.31, 45.89], [-1.36, 3.93, 45.32], [-5.68, 3.68, 44.96], [-3.72, 1.62, 44.92], [-6.88, 1.29, 44.4], [-1.73, 2.18, 44.19], [-7.09, 5.25, 44.2], [-5.3, 2.11, 44.23], [-3.52, 5.31, 44.15], [-1.94, 6.14, 43.99], [-5.1, 5.81, 43.46], [-3.14, 3.74, 43.43], [-0.31, 3.5, 43.07], [-4.93, 2.07, 42.49], [-2.11, 1.83, 42.14], [-0.15, 5.94, 42.1], [-3.31, 5.62, 41.57], [-5.3, 0.32, 41.36], [-3.52, 3.39, 41.38], [-1.73, 0.25, 41.41], [-7.09, 3.46, 41.33], [-5.51, 4.28, 41.16], [-1.53, 3.95, 40.64], [-6.71, 1.88, 40.6], [-3.88, 1.64, 40.24], [-1.36, 0.21, 39.67], [-5.68, 6.15, 39.31], [-3.72, 4.08, 39.28], [-6.88, 3.76, 38.75], [-1.73, 4.64, 38.54], [-7.09, 1.53, 38.55], [-5.3, 4.58, 38.58], [-3.52, 1.6, 38.51], [-1.94, 2.42, 38.34], [-5.1, 2.09, 37.82], [-3.14, 0.02, 37.78], [-0.31, 5.96, 37.42], [-4.92, 4.54, 36.85], [-2.13, 4.31, 36.52], [-0.17, 2.22, 36.45], [-3.33, 1.88, 35.91], [-5.3, 2.8, 35.7], [-3.56, 5.85, 35.71], [-1.77, 2.74, 35.81], [-7.11, 5.96, 35.68], [-5.52, 0.59, 35.53], [-1.56, 0.19, 34.96], [-6.72, 4.38, 35.0], [-3.85, 4.14, 34.53], [-1.44, 2.77, 34.1], [-5.68, 2.45, 33.67], [-3.81, 0.34, 33.51], [-6.94, 0.05, 33.1], [-1.78, 1.0, 32.94], [-7.1, 4.02, 32.97], [-5.38, 0.91, 32.81], [-3.54, 4.13, 32.76], [-1.93, 4.94, 32.46], [-5.18, 4.66, 32.25], [-3.28, 2.43, 32.26], [-0.41, 2.27, 32.05]], "largest_force_eV_per_A": 0.075}, "run_times": ["structure search with the learned potential PET-MAD and D3 (164 atoms): 385 s on 16 vCPUs (AMD EPYC).", "r²SCAN+rVV10 potentials and edges of a bulk crystal in our DFT code, 2 runs (5 to 12 atoms): 5 to 6 s each on 16 vCPUs (AMD EPYC).", "HSE06 band edges of a bulk crystal in our DFT code, 2 runs (5 to 12 atoms): 7 to 11 s each on 16 vCPUs (AMD EPYC).", "r²SCAN+rVV10 relaxation of a slab in our DFT code, 3 runs (80 to 164 atoms): 73 to 794 s each on 16 vCPUs (Intel Xeon).", "r²SCAN+rVV10 single point of a slab in our DFT code, 3 runs (80 to 164 atoms): 84 to 411 s each on 16 vCPUs (Intel Xeon)."]}